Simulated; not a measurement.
{"formula": "NH4OsCl6", "space_group": "P-1", "property": "orbital make-up of the electronic states", "method": {"name": "r²SCAN+rVV10, with Löwdin's projections of the states", "program": "our DFT code", "known_error": "In our tests on 61 crystals, our DFT code and VASP agreed within 0.05 eV on a centre and 1 point on a share nine times in ten, but another choice of orbitals often changes a share by 10 to 60% of itself, and typically moves a centre by 0.1 eV, or by 0.3 for an early metal's d and 0.7 for a metal's p."}, "notes": ["Our DFT code projects the states on free atoms' orbitals, made orthogonal by Löwdin's method, and our own script averages over energy, so counts and shares are approximate.", "A shell's centre is the mean energy of the middle 80% of its filled states, over all its element's atoms, and its marks are the means around their 10% and 90% points. Its count includes its share of the bonds, so a formally empty shell has one too.", "What a shell has below the lowest energy that is counted, as in the 2s bands of N, O and F, is left out, so its count can be short.", "Energies are from the valence-band top, and states are counted down to −12 eV. A shell may have gaps between its marks, so its centre is a mean and needn't be a level. Weight in a distant band can pull a mark far out, and the centre too.", "The shares of the highest filled and the lowest empty state are means over any states that are degenerate with them. Those within 0.3 eV can differ, since a flatter band nearby can outweigh that state.", "The rest of the states lies in shells that aren't named, such as most elements' outer s, or in no orbital, as between the atoms. Most metals' empty p shells aren't projected on, so their neighbours' counts and shares take in part of that weight.", "These states are calculated without spin–orbit coupling, which would split Os 5d.", "The remaining notes are on the crystal's structure and ground state.", "Without a U, the gap in r²SCAN+rVV10 of a compound with moments on an open d shell can be several times too narrow.", "With spin–orbit coupling a gap in r²SCAN+rVV10 is usually too narrow, so it needn't be nearer the real one than the gap without.", "The magnetic orders were compared without spin–orbit coupling, which is strong on Os, and can change which is lowest.", "r²SCAN+rVV10 can choose the wrong magnetic order, or give one to a crystal that really has none."], "caution": "The crystal's structure or ground state is in some doubt; see the notes after the results.", "values": {"filled_shells": {"N 2p": {"electrons_per_atom": 4.2, "centre_eV": -8.03, "lower_mark_eV": -8.1, "upper_mark_eV": -7.6}, "H 1s": {"electrons_per_atom": 0.4, "centre_eV": -8.03, "lower_mark_eV": -8.1, "upper_mark_eV": -7.4}, "Os 5d": {"electrons_per_atom": 5.8, "centre_eV": -3.79, "lower_mark_eV": -5.1, "upper_mark_eV": -0.4}, "Cl 3p": {"electrons_per_atom": 5.3, "centre_eV": -2.21, "lower_mark_eV": -4.7, "upper_mark_eV": -0.7}}, "shares_within_0.3_eV_of_the_valence_band_top_percent": {"Cl 3p": 67, "Os 5d": 32, "the rest": 1}, "shares_within_0.3_eV_of_the_conduction_band_bottom_percent": {"Os 5d": 62, "Cl 3p": 35, "H 1s": 1, "the rest": 2}, "shares_of_the_highest_filled_state_percent": {"Cl 3p": 68, "Os 5d": 31, "the rest": 1}, "shares_of_the_lowest_empty_state_percent": {"Os 5d": 65, "Cl 3p": 31, "H 1s": 2, "the rest": 3}}, "structure": {"cell": {"a": 6.059, "b": 6.523, "c": 11.725, "alpha": 79.16, "beta": 88.99, "gamma": 63.13}, "sites": [["N", "2i", 0.0936, 0.5036, 0.7439], ["H", "2i", 0.0389, 0.582, 0.6577], ["H", "2i", 0.0432, 0.5306, 0.2176], ["H", "2i", 0.125, 0.6148, 0.7852], ["H", "2i", 0.2535, 0.3495, 0.7488], ["Os", "1a", 0, 0, 0], ["Os", "1f", 0.5, 0, 0.5], ["Cl", "2i", 0.089, 0.2008, 0.5364], ["Cl", "2i", 0.2055, 0.9109, 0.8344], ["Cl", "2i", 0.2132, 0.2026, 0.029], ["Cl", "2i", 0.309, 0.659, 0.1106], ["Cl", "2i", 0.3768, 0.931, 0.3318], ["Cl", "2i", 0.482, 0.3448, 0.396]], "relaxed_in": "r²SCAN+rVV10", "starting_structure": "a guess, made by putting other elements into another crystal's structure, and relaxing or resizing it with learned potentials"}, "ground_state": {"method": "r²SCAN+rVV10", "program": "our DFT code", "energy_above_hull_meV_per_atom": 0, "magnetic_order": "antiferromagnetic"}, "notes_on_the_results": {"notes": ["The remaining notes are on the crystal's structure and ground state.", "The crystal's relaxation began in space group C2/c with 24 atoms in the primitive cell, and didn't keep that symmetry.", "The ground state's band edges weren't searched for again with spin–orbit coupling, so its gap with that may be too wide."]}, "run_times": {"this_property": ["Our DFT code, r²SCAN+rVV10 single point with density of states (48 atoms, 36 k-points, 270-point k-mesh for the density of states, spin-polarised): 5.1 min on 16 vCPUs (Intel Xeon)."]}}